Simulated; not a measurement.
{"reaction": "MoCp2Cl2 + N2H4 → Mo(NH2NH)Cp2Cl + HCl", "what": "Protolysis in the gas: the NH2NH of N2H4 takes the place of Cl on Mo, and that leaves with its H.", "abbreviations": {"Cp": "cyclopentadienyl, C5H5"}, "about": "One reaction of two uncharged molecules in the gas. The first is a precursor for atomic layer or chemical vapour deposition, a fragment of one or the product of its earlier exchanges, and the other a co-reactant, etchant, by-product or radical that it may meet. Such reactions run where doses overlap, and are only analogues of those on a surface. The reaction was listed by rule, so the same pair may react faster in another way, and its molecules may never have been made. Each is taken as a monomer, though some, such as BH3 and many of Al's, dimerise. Formulas show which atoms are joined, and no multiple bonds.", "method": {"program": "PySCF 2.15.1, in Gaussian basis sets with density fitting. Elements beyond Kr have scalar-relativistic core potentials, and lighter ones no relativity.", "search": "The learned potential OrbMol-v2 searched each molecule's shapes, conformers and spins. It sought the path from random guesses with the bonds half made, and by drawing the free molecules together, and followed each saddle down on both sides. Isomers of one complex are taken to interconvert freely.", "structures": "The lowest few forms of each molecule and the lowest path's saddles were relaxed in ωB97X-D3(BJ), in def2-TZVP with def2-SVP on C and H. So were that path's intermediates, and the reactants' complex and the deepest one where the potential binds them by over 34 kJ/mol, in one whole spin. That functional also gave the harmonic vibrations (by finite differences), the dipoles, the Mayer bond orders and the Hirshfeld charges, whose free atoms are spherical, spin-restricted Hartree–Fock ones.", "energies": "Single points on those structures in def2-TZVPD, with no counterpoise correction. ωB97M-V is the main method, and each molecule has the spin that is lowest in it. Open shells are unrestricted, and so is a singlet saddle, pair's complex or molecule with a partly filled d shell, where ωB97X-D3(BJ) finds that lower. Those states were tested for stability only in that functional, from which the others start. The d⁰ molecules of Cr, Ru and Os were tested too, unless a doubt says otherwise, but are taken as open shells only where all four functionals prefer that by 8 kJ/mol or more, since exact exchange favours it. Other singlet molecules are restricted and untested. r²SCAN has no exact exchange, and usually puts barriers too low. Spin–orbit coupling is left out, but for the levels of free O, OH and halogen atoms, which are from separate first-order PBE0 runs in our DFT code.", "thermal_terms": "Ideal gases at 1 bar, of rigid rotors with unscaled harmonic vibrations, each in one conformer. The entropy of modes under about 100 cm⁻¹ is damped by Grimme's formula. All the methods share these terms.", "rates": "Transition-state theory from the free reactants over each saddle, with Eckart's tunnelling. That is in series with their meeting, as hard spheres 5 Å across, and with the products' parting, by detailed balance with such a meeting (or for a single product, with its falling apart at kT/h). They're forward rates, in the limit of high pressure, with any complex in a steady state. An error of 10 kJ/mol changes one eightfold at 300 °C. The shared entropies' error can be tenfold too, and isn't in the spread."}, "known_errors": ["Against measurements on small molecules, ωB97M-V missed three of our five marks. Its reaction enthalpies are off by 7 kJ/mol on average (8%) in 27 cases with no transition metal, which passed, and by 20 (24%) in 14 with one, which missed. Its 16 rates of abstraction are off threefold on average, which passed. Its 12 other rates are off twentyfold, and their changes between like cases by 106%, which missed. The worst are its only two of transition metals: Ti(NMe2)4 with NH3 is ten million times too slow, for no known reason, and Fe(CO)4 with H2, which changes spin, 20,000 times too fast. Its 20 activation energies are off by 7 kJ/mol (42%), which missed. In that order CCSD(T), which lacks that Ti case, is off by 6%, 16%, elevenfold, eightfold and 21%. Four more cases have no calculated rate. Nearly all the rates are of silanes and germanes, and none is of Mo, W, Ru, Rh or Ir, nor of an exchange between centres, a silylation, an addition to an oxo or a transfer of O.", "In 47 random cases with a rate, most of them small, a separate search from other random starts gave one over ten times higher in 1 (2%), by 300,000 times, and over ten times lower in 2.", "DFT refines only the potential's lowest saddle for a stage, unless that fails. "], "molecules": {"MoCp2Cl2": {"spin": "singlet", "reacting_bonds": ["Mo–Cl 2.44 Å, order 0.91"], "charges_e": ["Mo +0.50"], "dipole_D": 7.45, "symmetry_number": 1}, "N2H4": {"spin": "singlet", "reacting_bonds": ["H–N 1.02 Å, order 0.99"], "dipole_D": 2.04, "symmetry_number": 2}, "Mo(NH2NH)Cp2Cl": {"spin": "singlet", "other_spins_over_it_kJ_mol": {"triplet": {"ωB97M-V": 43.7, "PW6B95-D3(BJ)": 54.8, "PBE0-D3(BJ)": 34.6, "r²SCAN-D4": 26.5}}, "reacting_bonds": ["Mo–N 2.00 Å, order 1.04"], "charges_e": ["Mo +0.54"], "dipole_D": 4.23, "symmetry_number": 1}, "HCl": {"spin": "singlet", "reacting_bonds": ["H–Cl 1.28 Å, order 0.99"], "dipole_D": 1.26, "symmetry_number": 1}}, "reaction_enthalpy_at_298_K_kJ_mol": {"ωB97M-V": 71.5, "PW6B95-D3(BJ)": 72.0, "PBE0-D3(BJ)": 71.4, "r²SCAN-D4": 61.8, "range": "10.2 kJ/mol, 15% of their mean size", "signs": "agree"}, "of_which_zero_point_kJ_mol": -14.3, "ωB97M-V_reaction_free_energy_at_1_bar_kJ_mol": {"100 °C": 81.9, "200 °C": 84.3, "300 °C": 86.5, "400 °C": 88.5}, "paths": [{"whole_spin": "singlet", "tries": 264, "path": "The lowest found. A lower one may exist.", "stages": [{"saddle_between": "the reactants' complex and an intermediate that of the reacting bonds has only the old H–N and the new Mo–N, by descents on the potential, whose saddle is like this one", "imaginary_mode_cm-1": "192i", "enthalpy_over_the_free_reactants_at_298_K_kJ_mol": {"ωB97M-V": 92.7, "PW6B95-D3(BJ)": 87.7, "PBE0-D3(BJ)": 95.2, "r²SCAN-D4": 88.3, "range": "7.5 kJ/mol, 8% of their mean size", "signs": "agree"}, "of_which_zero_point_kJ_mol": 6.2, "entropy_at_298_K_J_mol_K": -180.5, "parting": ["Mo–Cl 3.04 Å, order 0.46", "H–N 1.01 Å, order 0.96"], "forming": ["Mo–N 2.95 Å, order 0.20", "H–Cl 2.40 Å, order 0.05"], "charge_on_the_first_reactants_atoms_e": -0.01, "structure_Å": "Mo 0.00 0.00 0.00; C -1.74 0.51 -1.41; H -2.09 1.53 -1.51; C -0.77 -0.11 -2.24; H -0.22 0.40 -3.03; C -0.53 -1.41 -1.77; H 0.20 -2.11 -2.17; C -1.36 -1.65 -0.62; H -1.43 -2.59 -0.07; C -2.14 -0.47 -0.44; H -2.96 -0.35 0.26; C 0.02 -0.41 2.20; H 0.07 -1.42 2.59; C 1.13 0.46 1.91; H 2.18 0.20 1.97; C 0.63 1.72 1.49; H 1.22 2.55 1.12; C -0.77 1.65 1.45; H -1.43 2.45 1.11; C -1.15 0.35 1.92; H -2.17 0.01 2.10; Cl 1.70 -1.80 -0.01; Cl 0.61 2.49 -1.63; N 2.75 0.90 -0.56; H 2.80 0.61 -1.53; H 2.68 1.91 -0.57; N 3.87 0.48 0.22; H 3.74 -0.51 0.37; H 4.74 0.60 -0.29"}, {"saddle_between": "an intermediate that of the reacting bonds has only the old H–N and the new Mo–N and the products' complex, by descents on the potential, whose saddle is like this one", "imaginary_mode_cm-1": "234i", "enthalpy_over_the_free_reactants_at_298_K_kJ_mol": {"ωB97M-V": 43.2, "PW6B95-D3(BJ)": 43.1, "PBE0-D3(BJ)": 39.0, "r²SCAN-D4": 31.0, "range": "12.2 kJ/mol, 31% of their mean size", "signs": "agree"}, "of_which_zero_point_kJ_mol": -9.5, "entropy_at_298_K_J_mol_K": -169.4, "parting": ["Mo–Cl 4.52 Å, order 0.00", "H–N 2.45 Å, order 0.00"], "forming": ["Mo–N 2.03 Å, order 0.92; summed over that group's 2 donor atoms, 0.95", "H–Cl 1.30 Å, order 0.91"], "charge_on_the_first_reactants_atoms_e": 0.12, "structure_Å": "Mo 0.00 0.00 0.00; C -2.06 0.33 -1.09; H -2.11 0.93 -1.99; C -2.22 0.82 0.23; H -2.43 1.85 0.49; C -1.97 -0.24 1.14; H -2.02 -0.18 2.22; C -1.72 -1.41 0.35; H -1.61 -2.42 0.74; C -1.74 -1.06 -1.03; H -1.60 -1.72 -1.89; C 1.21 -0.84 1.76; H 0.87 -0.74 2.79; C 0.91 -1.90 0.84; H 0.34 -2.79 1.08; C 1.56 -1.64 -0.40; H 1.55 -2.26 -1.30; C 2.31 -0.44 -0.21; H 2.90 0.07 -0.98; C 2.12 0.03 1.10; H 2.51 0.96 1.49; Cl 0.61 1.15 -2.08; Cl 3.29 3.05 -0.55; N -0.04 2.27 1.95; H 0.60 2.99 2.25; H -0.99 2.64 2.05; N 0.25 1.92 0.61; H 2.16 2.47 -0.83; H 0.00 2.64 -0.06"}], "lowest_complexes_found": [{"what": "the reactants' complex", "enthalpy_over_the_free_reactants_at_298_K_kJ_mol": {"ωB97M-V": -36.7, "PW6B95-D3(BJ)": -34.3, "PBE0-D3(BJ)": -36.5, "r²SCAN-D4": -33.9, "range": "2.8 kJ/mol, 8% of their mean size", "signs": "agree"}, "entropy_at_298_K_J_mol_K": -157.5, "parting": ["Mo–Cl 2.45 Å, order 0.84", "H–N 1.02 Å, order 0.96"], "forming": ["Mo–N 4.11 Å, order 0.00", "H–Cl 2.44 Å, order 0.09"], "charge_on_the_first_reactants_atoms_e": -0.01}, {"what": "an intermediate that of the reacting bonds has only the old H–N and the new Mo–N", "enthalpy_over_the_free_reactants_at_298_K_kJ_mol": {"ωB97M-V": -42.6, "PW6B95-D3(BJ)": -34.5, "PBE0-D3(BJ)": -39.0, "r²SCAN-D4": -38.7, "range": "8.1 kJ/mol, 21% of their mean size", "signs": "agree"}, "entropy_at_298_K_J_mol_K": -183.5, "parting": ["Mo–Cl 3.92 Å, order 0.07", "H–N 1.06 Å, order 0.80"], "forming": ["Mo–N 2.20 Å, order 0.66; summed over that group's 2 donor atoms, 0.69", "H–Cl 1.96 Å, order 0.34"], "charge_on_the_first_reactants_atoms_e": -0.14}]}], "rates": {"°C": [100, 200, 300, 400], "log10_rate_constant_cm3_per_molecule_and_s": {"ωB97M-V": [-28.8, -25.9, -24.0, -22.6], "PW6B95-D3(BJ)": [-28.1, -25.4, -23.5, -22.2], "PBE0-D3(BJ)": [-29.2, -26.2, -24.2, -22.8], "r²SCAN-D4": [-28.2, -25.4, -23.6, -22.3], "range": [1.1, 0.8, 0.7, 0.6]}, "ωB97M-V_log10_chance_per_collision": [-19.5, -16.6, -14.7, -13.4], "ωB97M-V_limited_at_300_°C_by": "a saddle", "ωB97M-V_tunnelling_factor_at_the_highest_saddle": [1.0, 1.0, 1.0, 1.0]}, "run_times": ["search over shapes, conformers and spins, with the learned potential OrbMol-v2, 3 runs (2 to 23 atoms): 10 to 329 s each on 4 vCPUs (AMD EPYC).", "ωB97X-D3(BJ) relaxations and vibrations, and single points in four functionals, in PySCF, 2 runs (23 to 27 atoms): 3,498 to 12,193 s each on 16 vCPUs (AMD EPYC, Intel Xeon).", "ωB97X-D3(BJ) relaxations and vibrations, and single points in four functionals, in PySCF, 2 runs (2 to 6 atoms): 8 to 35 s each on 4 vCPUs (AMD EPYC).", "search over shapes, conformers and spins, with the learned potential OrbMol-v2 (27 atoms): 494 s on 16 vCPUs (AMD EPYC).", "search for a reaction's path, with the learned potential OrbMol-v2, 2 runs (29 atoms): 1,068 to 1,957 s each on 16 vCPUs (AMD EPYC, Intel Xeon).", "ωB97X-D3(BJ) saddle search and vibrations, and single points in four functionals, in PySCF, 2 runs (29 atoms): 4,086 to 4,821 s each on 16 vCPUs (AMD EPYC).", "ωB97X-D3(BJ) relaxation of a complex, its vibrations, and single points in four functionals, in PySCF, 2 runs (29 atoms): 4,409 to 6,645 s each on 16 vCPUs (AMD EPYC, Intel Xeon)."]}